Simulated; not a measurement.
{"reaction": "Si(OCH3)4 + SiH2Cl2 → SiCl(OCH3)3 + SiH2ClOCH3", "what": "Exchange of ligands in the gas: CH3O on Si changes places with Cl on the Si of SiH2Cl2.", "about": "One reaction of two uncharged molecules in the gas. The first is a precursor for atomic layer or chemical vapour deposition, a fragment of one or the product of its earlier exchanges, and the other a co-reactant, etchant, by-product or radical that it may meet. Such reactions run where doses overlap, and are only analogues of those on a surface. The reaction was listed by rule, so the same pair may react faster in another way, and its molecules may never have been made. Each is taken as a monomer, though some, such as BH3 and many of Al's, dimerise. Formulas show which atoms are joined, and no multiple bonds.", "method": {"program": "PySCF 2.15.1, in Gaussian basis sets with density fitting. Elements beyond Kr have scalar-relativistic core potentials, and lighter ones no relativity.", "search": "The learned potential OrbMol-v2 searched each molecule's shapes, conformers and spins. It sought the path from random guesses with the bonds half made, and by drawing the free molecules together, and followed each saddle down on both sides. Isomers of one complex are taken to interconvert freely.", "structures": "The lowest few forms of each molecule and the lowest path's saddles were relaxed in ωB97X-D3(BJ), in def2-TZVP with def2-SVP on C and H. So were that path's intermediates, and the reactants' complex and the deepest one where the potential binds them by over 34 kJ/mol, in one whole spin. That functional also gave the harmonic vibrations (by finite differences), the dipoles, the Mayer bond orders and the Hirshfeld charges, whose free atoms are spherical, spin-restricted Hartree–Fock ones.", "energies": "Single points on those structures in def2-TZVPD, with no counterpoise correction. ωB97M-V is the main method, and each molecule has the spin that is lowest in it. Open shells are unrestricted, and so is a singlet saddle, pair's complex or molecule with a partly filled d shell, where ωB97X-D3(BJ) finds that lower. Those states were tested for stability only in that functional, from which the others start. The d⁰ molecules of Cr, Ru and Os were tested too, unless a doubt says otherwise, but are taken as open shells only where all four functionals prefer that by 8 kJ/mol or more, since exact exchange favours it. Other singlet molecules are restricted and untested. r²SCAN has no exact exchange, and usually puts barriers too low. Spin–orbit coupling is left out, but for the levels of free O, OH and halogen atoms, which are from separate first-order PBE0 runs in our DFT code.", "CCSD(T)": "On restricted Hartree–Fock orbitals with a frozen core, in def2-TZVPP, plus MP2's change on going to def2-QZVPP. It isn't extrapolated to a complete basis. Transition metals' outer s and p shells, and the d shells of Ga to Br and In to I, are correlated in these valence bases with no counterpoise correction, which overbinds their saddles and complexes (by up to 26 kJ/mol, or 39%, in a few tests in MP2).", "thermal_terms": "Ideal gases at 1 bar, of rigid rotors with unscaled harmonic vibrations, each in one conformer. The entropy of modes under about 100 cm⁻¹ is damped by Grimme's formula. All the methods share these terms.", "rates": "Transition-state theory from the free reactants over each saddle, with Eckart's tunnelling. That is in series with their meeting, as hard spheres 5 Å across, and with the products' parting, by detailed balance with such a meeting (or for a single product, with its falling apart at kT/h). They're forward rates, in the limit of high pressure, with any complex in a steady state. An error of 10 kJ/mol changes one eightfold at 300 °C. The shared entropies' error can be tenfold too, and isn't in the spread."}, "known_errors": ["Against measurements on small molecules, ωB97M-V missed three of our five marks. Its reaction enthalpies are off by 7 kJ/mol on average (8%) in 27 cases with no transition metal, which passed, and by 20 (24%) in 14 with one, which missed. Its 16 rates of abstraction are off threefold on average, which passed. Its 12 other rates are off twentyfold, and their changes between like cases by 106%, which missed. The worst are its only two of transition metals: Ti(NMe2)4 with NH3 is ten million times too slow, for no known reason, and Fe(CO)4 with H2, which changes spin, 20,000 times too fast. Its 20 activation energies are off by 7 kJ/mol (42%), which missed. In that order CCSD(T), which lacks that Ti case, is off by 6%, 16%, elevenfold, eightfold and 21%. Four more cases have no calculated rate. Nearly all the rates are of silanes and germanes, and none is of Mo, W, Ru, Rh or Ir, nor of an exchange between centres, a silylation, an addition to an oxo or a transfer of O.", "In 47 random cases with a rate, most of them small, a separate search from other random starts gave one over ten times higher in 1 (2%), by 300,000 times, and over ten times lower in 2.", "DFT refines only the potential's lowest saddle for a stage, unless that fails. "], "molecules": {"Si(OCH3)4": {"spin": "singlet", "reacting_bonds": ["Si–O 1.63 Å, order 1.21"], "charges_e": ["Si +0.55"], "dipole_D": 0.01, "symmetry_number": 2}, "SiH2Cl2": {"spin": "singlet", "reacting_bonds": ["Si–Cl 2.04 Å, order 1.18"], "charges_e": ["Si +0.35"], "dipole_D": 1.23, "symmetry_number": 2}, "SiCl(OCH3)3": {"spin": "singlet", "reacting_bonds": ["Si–Cl 2.06 Å, order 1.11"], "charges_e": ["Si +0.51"], "dipole_D": 0.05, "symmetry_number": 3}, "SiH2ClOCH3": {"spin": "singlet", "reacting_bonds": ["Si–O 1.63 Å, order 1.20"], "charges_e": ["Si +0.41"], "dipole_D": 1.58, "symmetry_number": 1}}, "reaction_enthalpy_at_298_K_kJ_mol": {"ωB97M-V": -4.8, "PW6B95-D3(BJ)": -5.2, "PBE0-D3(BJ)": -4.9, "r²SCAN-D4": -5.0, "CCSD(T)": -3.9, "range": "1.3 kJ/mol, of values near zero", "signs": "agree"}, "of_which_zero_point_kJ_mol": 0.6, "reaction_entropy_at_298_K_J_mol_K": 12.6, "ωB97M-V_reaction_free_energy_at_1_bar_kJ_mol": {"100 °C": -9.8, "200 °C": -11.5, "300 °C": -13.2, "400 °C": -15.0}, "paths": [{"whole_spin": "singlet", "tries": 224, "path": "The lowest found. A lower one may exist.", "stages": [{"saddle_between": "the reactants' complex and the products' complex, by descents in DFT", "imaginary_mode_cm-1": "67i", "enthalpy_over_the_free_reactants_at_298_K_kJ_mol": {"ωB97M-V": 79.3, "PW6B95-D3(BJ)": 77.6, "PBE0-D3(BJ)": 83.9, "r²SCAN-D4": 84.1, "range": "6.5 kJ/mol, 8% of their mean size", "signs": "agree"}, "of_which_zero_point_kJ_mol": 7.9, "entropy_at_298_K_J_mol_K": -207.0, "parting": ["Si–O 1.96 Å, order 0.51", "Si–Cl 2.72 Å, order 0.29"], "forming": ["Si–Cl 2.27 Å, order 0.81", "Si–O 1.71 Å, order 0.85"], "charge_on_the_first_reactants_atoms_e": 0.07, "structure_Å": "C 0.00 0.00 0.00; H -0.32 -1.02 -0.26; H 0.32 0.04 1.05; H -0.80 0.73 -0.19; O 1.15 0.36 -0.81; Si 2.85 -0.49 -0.33; O 2.68 0.30 1.12; C 2.66 1.71 1.26; H 1.73 2.15 0.85; H 3.52 2.17 0.74; H 2.72 1.95 2.33; O 3.28 -1.94 0.30; C 3.83 -2.12 1.59; H 3.07 -1.97 2.37; H 4.66 -1.42 1.79; H 4.21 -3.15 1.65; O 3.92 0.46 -1.10; C 4.80 0.09 -2.16; H 5.64 0.80 -2.16; H 4.28 0.15 -3.13; H 5.18 -0.93 -2.03; Cl 2.22 -1.67 -2.16; Si 0.86 0.66 -2.47; H -0.11 -0.26 -3.06; H 2.10 1.01 -3.17; Cl -0.18 2.45 -2.34"}]}], "rates": {"°C": [100, 200, 300, 400], "log10_rate_constant_cm3_per_molecule_and_s": {"ωB97M-V": [-28.2, -25.6, -23.8, -22.5], "PW6B95-D3(BJ)": [-28.0, -25.4, -23.7, -22.4], "PBE0-D3(BJ)": [-28.9, -26.1, -24.2, -22.9], "r²SCAN-D4": [-28.9, -26.1, -24.2, -22.9], "range": [0.9, 0.7, 0.5, 0.5]}, "ωB97M-V_log10_chance_per_collision": [-18.7, -16.1, -14.4, -13.1], "ωB97M-V_limited_at_300_°C_by": "a saddle", "ωB97M-V_tunnelling_factor_at_the_highest_saddle": [1.0, 1.0, 1.0, 1.0]}, "doubts": ["Some of these results are doubtful; see the notes after them."], "notes_on_the_results": {"doubts": ["On the potential the singlet saddle's descent towards the reactants stops in a strained form, about 40 kJ/mol over them. The way between the two wasn't sought, so the barrier may be higher."]}, "run_times": ["search over shapes, conformers and spins, with the learned potential OrbMol-v2, 4 runs (5 to 21 atoms): 13 to 131 s each on 4 vCPUs (AMD EPYC, Intel Xeon).", "ωB97X-D3(BJ) relaxations and vibrations, and single points in four functionals, in PySCF, 2 runs (17 to 21 atoms): 909 to 1,217 s each on 8 vCPUs (AMD EPYC).", "ωB97X-D3(BJ) relaxations and vibrations, and single points in four functionals, in PySCF, 2 runs (5 to 9 atoms): 66 to 140 s each on 4 vCPUs (AMD EPYC).", "search for a reaction's path, with the learned potential OrbMol-v2, 2 runs (26 atoms): 1,042 to 1,646 s each on 16 vCPUs (AMD EPYC).", "ωB97X-D3(BJ) saddle search and vibrations, and single points in four functionals, in PySCF (26 atoms): 9,215 s on 16 vCPUs (AMD EPYC).", "CCSD(T) in a triple-zeta basis, and MP2 in that and a quadruple-zeta one, in PySCF, 2 runs (17 to 21 atoms): 2,920 to 3,160 s each on 32 vCPUs (AMD EPYC).", "CCSD(T) in a triple-zeta basis, and MP2 in that and a quadruple-zeta one, in PySCF (5 atoms): 63 s on 4 vCPUs (AMD EPYC).", "CCSD(T) in a triple-zeta basis, and MP2 in that and a quadruple-zeta one, in PySCF (9 atoms): 171 s on 8 vCPUs (AMD EPYC)."]}